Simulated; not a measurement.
{"formula": "CdB12H12", "space_group": "Cc", "property": "Bader charges", "method": {"name": "r²SCAN+rVV10, with Bader's analysis of the density", "program": "our DFT code", "known_error": "In our tests on over 100 crystals, our DFT code's and VASP's mean charges of an element differed by 0.01 e in the median, and by about 0.3 e at most, in perchlorates, where our DFT code's match a calculation with all the electrons."}, "notes": ["Sites are numbered by element in the order of the structure's list, and are given only where an element's atoms differ by 0.05 e or more.", "A Bader charge is not an oxidation state: in a salt it's usually smaller, and in an alloy it also counts how the atoms share the space.", "Our own script averages the atoms' charges, and gives any maximum of the density on a bond between two like atoms of a non-metal or metalloid to those atoms.", "The remaining notes are on the crystal's structure and ground state.", "The gap in r²SCAN+rVV10 is typically 20 to 30% too narrow, by our tests."], "caution": "The crystal's structure or ground state is in some doubt; see the notes after the results.", "structure": {"cell": {"a": 6.687, "b": 12.199, "c": 10.856, "beta": 94.26}, "sites": [["Cd", "4a", 0.034, 0.1598, -0.0347], ["B", "4a", 0.0317, 0.1486, 0.6598], ["B", "4a", 0.0745, 0.0378, 0.5606], ["B", "4a", 0.0862, 0.2726, 0.5845], ["B", "4a", 0.165, 0.2353, 0.4377], ["B", "4a", 0.1614, 0.0918, 0.4212], ["B", "4a", 0.2386, 0.1532, 0.5668], ["B", "4a", 0.2583, 0.3338, 0.9451], ["B", "4a", 0.3253, 0.4164, 0.0767], ["B", "4a", 0.3343, 0.2721, 0.0898], ["B", "4a", 0.419, 0.2169, 0.9501], ["B", "4a", 0.4069, 0.451, 0.9279], ["B", "4a", 0.4635, 0.3284, 0.8498], ["H", "4a", 0.0623, 0.1384, 0.7696], ["H", "4a", 0.0888, 0.3331, 0.8982], ["H", "4a", 0.1344, 0.0477, 0.1082], ["H", "4a", 0.1464, 0.3516, 0.6391], ["H", "4a", 0.2194, 0.2251, 0.1514], ["H", "4a", 0.2065, 0.47, 0.1258], ["H", "4a", 0.2745, 0.2892, 0.3762], ["H", "4a", 0.2757, 0.0446, 0.3609], ["H", "4a", 0.3682, 0.1286, 0.9096], ["H", "4a", 0.3346, 0.4734, 0.3693], ["H", "4a", 0.406, 0.1477, 0.6117], ["H", "4a", 0.4393, 0.3199, 0.7412]], "relaxed_in": "r²SCAN+rVV10", "starting_structure": "a guess, made by putting other elements into another crystal's structure, and relaxing or resizing it with learned potentials"}, "values": {"mean_charges_e": {"Cd": 1.23, "B": 0.51, "H": -0.61}, "charges_of_unlike_sites_e": {"B1": 0.48, "B2": 0.35, "B3": 0.63, "B4": 0.32, "B5": 0.6, "B6": 0.62, "B7": 0.42, "B8": 0.65, "B9": 0.46, "B10": 0.46, "B11": 0.45, "B12": 0.64}, "mean_basin_volumes_Å3": {"Cd": 16.2, "B": 6.5, "H": 9.9}}, "ground_state": {"method": "r²SCAN+rVV10", "program": "our DFT code", "energy_above_hull_meV_per_atom": 0, "magnetic_order": "none"}, "notes_on_the_results": {"notes": ["The basins leave out 4% of the cell, where the density is under 0.001 electrons per bohr³.", "The remaining notes are on the crystal's structure and ground state.", "The crystal's relaxation moved far from the starting structure.", "The crystal's strongest bonds, judged by their lengths, formed layers before its relaxation, and now form a three-dimensional network."]}, "run_times": {"this_property": ["Our DFT code, r²SCAN+rVV10 single point with Bader charges (50 atoms, 96 k-points): 37 s on 16 vCPUs (Intel Xeon)."]}}